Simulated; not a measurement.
{"formula": "RbAs4F13", "space_group": "I-4", "property": "orbital make-up of the electronic states", "method": {"name": "r²SCAN, with Löwdin's projections of the states", "program": "our DFT code", "known_error": "In our tests on 61 crystals, our DFT code and VASP agreed within 0.05 eV on a centre and 1 point on a share nine times in ten, but another choice of orbitals often changes a share by 10 to 60% of itself, and typically moves a centre by 0.1 eV, or by 0.3 for an early metal's d and 0.7 for a metal's p."}, "notes": ["Our DFT code projects the states on free atoms' orbitals, made orthogonal by Löwdin's method, and our own script averages over energy, so counts and shares are approximate.", "A shell's centre is the mean energy of the middle 80% of its filled states, over all its element's atoms, and its marks are the means around their 10% and 90% points. Its count includes its share of the bonds, so a formally empty shell has one too.", "What a shell has below the lowest energy that is counted, as in the 2s bands of N, O and F, is left out, so its count can be short.", "Energies are from the valence-band top, and states are counted down to −12 eV, or −17 for Rb 4p and As 4s. A shell may have gaps between its marks, so its centre is a mean and needn't be a level. Weight in a distant band can pull a mark far out, and the centre too.", "The shares of the highest filled and the lowest empty state are means over any states that are degenerate with them. Those within 0.3 eV can differ, since a flatter band nearby can outweigh that state.", "The rest of the states lies in shells that aren't named, such as most elements' outer s, or in no orbital, as between the atoms. Most metals' empty p shells aren't projected on, so their neighbours' counts and shares take in part of that weight.", "These states are calculated without spin–orbit coupling, which would split Rb 4p.", "The remaining notes are on the crystal's structure and ground state.", "The gap of a halide in r²SCAN is typically 25 to 35% too narrow, by our tests."], "values": {"filled_shells": {"Rb 4p": {"electrons_per_atom": 6.0, "centre_eV": -7.52, "lower_mark_eV": -7.6, "upper_mark_eV": -7.2}, "As 4s": {"electrons_per_atom": 1.6, "centre_eV": -5.96, "lower_mark_eV": -9.3, "upper_mark_eV": -0.2}, "As 4p": {"electrons_per_atom": 1.3, "centre_eV": -3.73, "lower_mark_eV": -5.2, "upper_mark_eV": -0.3}, "F 2p": {"electrons_per_atom": 5.6, "centre_eV": -3.19, "lower_mark_eV": -5.8, "upper_mark_eV": -1.5}}, "shares_within_0.3_eV_of_the_valence_band_top_percent": {"F 2p": 58, "As 4s": 26, "As 4p": 15, "the rest": 1}, "shares_within_0.3_eV_of_the_conduction_band_bottom_percent": {"As 4p": 72, "F 2p": 16, "the rest": 12}, "shares_of_the_highest_filled_state_percent": {"F 2p": 56, "As 4s": 28, "As 4p": 15, "the rest": 2}, "shares_of_the_lowest_empty_state_percent": {"As 4p": 71, "F 2p": 15, "the rest": 14}}, "structure": {"cell": {"a": 9.47, "c": 6.466}, "sites": [["Rb", "2a", 0, 0, 0], ["As", "8g", 0.0107, 0.3026, 0.4885], ["F", "2c", 0, 0.5, 0.25], ["F", "8g", 0.0746, 0.1617, 0.6468], ["F", "8g", 0.0885, 0.6473, 0.9202], ["F", "8g", 0.1072, 0.2358, 0.2804]], "relaxed_in": "r²SCAN", "starting_structure": "a guess, made by putting other elements into another crystal's structure, and relaxing or resizing it with learned potentials"}, "ground_state": {"method": "r²SCAN", "program": "our DFT code", "energy_above_hull_meV_per_atom": 0, "magnetic_order": "none"}, "notes_on_the_results": {"notes": ["The highest energy at which Rb 4p holds most of the states is −7.42 eV, and the next band begins 2.00 eV above that."]}, "run_times": {"this_property": ["Our DFT code, r²SCAN single point with density of states (18 atoms, 5×5×5 k-mesh, 11×11×11 k-mesh for the density of states): 96 s on 16 vCPUs (Intel Xeon)."]}}